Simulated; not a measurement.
{"material": "P2₁/c HfO₂(111) on R-3m LaCuO₂(01-12)", "family": "junctions of semiconductors and insulators", "design": {"substrate": "LaCuO2", "film": "HfO2", "fit": 1}, "method": "One abrupt interface between two stoichiometric slabs in vacuum, at 0 K, with the film strained to the substrate. Indices are on the axes of each space group's standard setting. Each crystal was relaxed beforehand in r²SCAN+rVV10 in VASP. The learned potential PET-MAD ranked its faces and endings, and with D3 chose the arrangement, and but for magnetic metals and some other magnets set the film's thinning and inner displacements and each slab's far face, which DFT holds as they are. r²SCAN+rVV10 in our DFT code (PAW, 480 eV, dipole correction) relaxed up to 6 Å on each side of the interface, and the same atoms of each slab alone, for up to three pairs of endings. The values are those of the pair with the highest work of separation less the cost of its two cuts, which is the potential's less what the bare slabs gain in DFT. Band edges are those of the unstrained bulk crystals in HSE06, plus any spin–orbit shift from r²SCAN in VASP, lined up by the atoms' potentials in each slab's middle, and followed to the interface along any field there.", "check_against_measurements": {"summary": "The valence offsets were compared with published measurements on 103 pairs, whatever face was measured, and the conduction offsets on 40, many of them derived from measured gaps. They were 0.91 and 0.93 eV off (root mean square). Half of the valence offsets were within 0.38 eV, but 19 missed by over 1 eV, and the worst by 3.9 eV. Sorted afterwards, those with a face that is said to be made neutral by a partly filled plane, or with a warning of a field, did no better than predicting no change, and those with a gap of over 6 eV were about 1.2 eV off. The work and the dipole are unchecked. About a fifth of the library was added after this comparison: most of its magnets, ordered alloys and semimetals, every crystal of over 24 atoms, and those with Pr, Nd or a noble gas.", "properties": {"valence offset": {"bar": "missed, with a mean error in a change of 0.92 eV, against a bar of 0.35 and 1.76 for predicting no change", "least_change_taken_as_resolved": "0.95 eV"}, "conduction offset": {"bar": "missed, with a mean error in a change of 0.70 eV, against a bar of 0.35 and 1.42 for predicting no change", "least_change_taken_as_resolved": "0.95 eV"}}}, "known_limit": "Our DFT code often warns that a k-mesh, which is shifted off Γ, lacks the crystal's symmetry. For 107 bulk crystals with that warning, the HSE06 gaps were within 0.1 eV of VASP's. Its effect on the slabs is untested.", "warnings": ["Nothing tests how far the two crystals would react in time, or whether this interface could be grown. Other faces, endings or oxygen contents can give very different values."], "substrate": {"formula": "LaCuO2", "space_group": "R-3m", "lattice_lengths_A": [3.832, 3.832, 16.906], "face": "(01-12)", "cells_in_the_ending": 1, "outer_planes_before_relaxing": "O, LaCu at 0.7 Å, O at 1.3 Å", "on_the_relaxed_bare_face": "each element's outermost atom lies at a depth of 0.0 Å for O, 0.5 Å for La and 0.6 Å for Cu", "hse06_gap_eV": 3.82, "r2scan_rvv10_gap_without_spin_orbit_coupling_eV": 2.72, "spin_orbit_coupling_included": true, "bare_ionisation_energy_eV": 5.32, "bare_electron_affinity_eV": 1.51}, "film": {"formula": "HfO2", "space_group": "P2_1/c", "lattice_lengths_A": [5.093, 5.17, 5.267], "face": "(111)", "cells_in_the_ending": 1, "outer_planes_before_relaxing": "O₂, O₂ at 0.6 Å, Hf₃ at 1.1 Å, Hf at 1.3 Å", "on_the_relaxed_bare_face": "each element's outermost atom lies at a depth of 0.0 Å for O and 1.0 Å for Hf", "note": "The lattice lengths are the unstrained crystal's, and the bare levels the strained film's.", "hse06_gap_eV": 5.67, "r2scan_rvv10_gap_without_spin_orbit_coupling_eV": 4.57, "spin_orbit_coupling_included": true, "bare_ionisation_energy_eV": 8.19, "bare_electron_affinity_eV": 2.52}, "fit": "1 cell of HfO₂(111) on 2 of LaCuO₂(01-12), with [01-1] along [20-2-1], in 46.4 Å² and 132 atoms; the film is strained by −1.3% and −3.5% in the plane and +2.1% along its normal", "values": {"valence_offset_eV": -1.19, "conduction_offset_eV": 0.66, "work_of_separation_J_per_m2": 1.47, "shortest_distance_across_A": 2.06, "interface_dipole_eV": 1.68, "alignment": "straddling (type I), with the lower conduction edge in LaCuO₂ and the higher valence edge in LaCuO₂"}, "standard_errors": {}, "definitions": {"valence_offset_eV": "The film's valence edge less the substrate's.", "conduction_offset_eV": "The film's conduction edge less the substrate's.", "work_of_separation_J_per_m2": "The energy to part the interface into two relaxed slabs, with the film still strained.", "shortest_distance_across_A": "The shortest distance between an atom of the substrate and one of the film.", "interface_dipole_eV": "How far joining raises the film's levels against the substrate's, from where a common vacuum level puts them."}, "search": ["the learned potential PET-MAD, with D3's dispersion, relaxed 32 placings, and has a work of separation of 1.48 J/m² for this one", "LaCuO₂ ends, before relaxing and in one cell of its face, in O, LaCu at 0.7 Å, O at 1.3 Å", "HfO₂ ends, before relaxing and in one cell of its face, in O₂, O₂ at 0.6 Å, Hf₃ at 1.1 Å, Hf at 1.3 Å"], "other_endings": [], "bonding": "shortest distance across 2.06 Å (Hf–O, the film's atom first); contacts within 1.17 times their covalent radii and 0.7 Å of both atoms' shortest: Hf–O 4.3 per nm² at 2.06–2.22 Å, O–La 4.3 per nm² at 2.38–2.39 Å", "structure": {"cell_A": [[3.832, 6.054, 0.0], [-3.832, 6.054, 0.0], [0.0, 0.0, 50.4]], "symbols": "O La Cu O O La Cu O O La Cu O O La Cu O O La Cu O O La Cu O O La Cu O O La Cu O O La Cu O O La Cu O O La Cu O O La Cu O O O O O Hf Hf Hf Hf O O O O O O O O Hf Hf Hf Hf O O O O O O O O Hf Hf Hf Hf O O O O O O O O Hf Hf Hf Hf O O O O O O O O Hf Hf Hf Hf O O O O O O O O Hf Hf Hf Hf O O O O O O O O Hf Hf Hf Hf O O O O", "substrate_atoms": 48, "positions_from_the_learned_potential_A": [[0.0, 4.65, 6.57], [1.92, 5.85, 7.06], [0.01, 2.96, 7.15], [0.01, 7.3, 7.65], [1.92, 5.86, 9.41], [0.0, 1.18, 10.05], [1.92, 4.19, 10.08], [-1.92, 8.56, 10.72], [0.0, 1.06, 12.48], [-1.92, 8.47, 13.14], [-0.0, 5.44, 13.14], [-0.0, 9.82, 13.8], [-1.92, 8.33, 15.57], [-0.0, 3.63, 16.23], [-1.92, 6.66, 16.23], [1.92, 4.98, 16.89], [-0.01, 3.44, 18.65], [1.89, 4.78, 19.34], [-0.02, 1.78, 19.34], [0.02, 6.22, 19.74], [1.68, 4.85, 21.74], [-0.03, 12.0, 22.4], [1.54, 3.16, 22.47], [-2.12, 7.52, 23.27], [0.0, 10.7, 6.57], [-1.91, 5.85, 7.06], [0.01, 9.02, 7.15], [0.01, 1.24, 7.65], [-1.91, 5.86, 9.41], [0.0, 7.24, 10.05], [-1.91, 4.19, 10.08], [1.92, 8.56, 10.72], [0.0, 7.12, 12.48], [1.92, 8.47, 13.14], [-0.0, 11.5, 13.14], [-0.0, 3.77, 13.8], [1.92, 8.33, 15.57], [-0.0, 9.68, 16.23], [1.92, 6.66, 16.23], [-1.92, 4.98, 16.89], [0.01, 9.59, 18.63], [-1.9, 4.83, 19.34], [0.02, 7.88, 19.1], [-0.02, 0.09, 19.99], [-1.69, 4.95, 21.75], [0.05, 6.66, 22.12], [-1.49, 3.23, 22.33], [2.17, 7.58, 22.98], [0.86, 7.29, 43.83], [-0.16, 10.06, 43.56], [0.5, 4.39, 43.49], [-2.15, 7.14, 43.31], [-0.36, 6.1, 42.82], [1.9, 3.22, 42.77], [1.33, 8.76, 42.6], [-3.67, 5.85, 42.51], [-1.94, 4.72, 42.16], [-0.93, 1.49, 42.08], [-0.31, 8.07, 41.65], [2.57, 4.8, 41.47], [0.94, 3.0, 40.99], [-0.0, 5.73, 40.76], [-3.06, 6.31, 40.55], [1.68, 8.98, 40.34], [-0.36, 1.86, 39.97], [-1.76, 4.92, 39.88], [1.59, 4.54, 39.72], [0.17, 7.63, 39.64], [1.98, 6.54, 39.26], [-0.99, 9.17, 39.04], [-0.2, 3.76, 38.85], [-1.03, 6.43, 38.54], [-2.91, 4.82, 38.18], [0.11, 1.45, 37.87], [0.92, 8.17, 37.67], [1.76, 4.72, 37.47], [-0.27, 9.69, 37.06], [2.16, 6.72, 36.99], [-2.17, 6.32, 36.85], [0.26, 3.35, 36.78], [-1.77, 8.31, 36.38], [-0.93, 4.87, 36.17], [-0.11, 11.59, 35.97], [-0.93, 2.16, 35.66], [1.0, 6.61, 35.31], [0.18, 9.29, 35.0], [1.0, 3.9, 34.8], [-1.99, 6.51, 34.6], [-0.19, 5.42, 34.19], [-1.6, 8.51, 34.12], [1.74, 8.11, 33.99], [0.34, 11.2, 33.92], [-1.69, 4.05, 33.51], [2.98, 6.66, 33.3], [-0.04, 7.33, 33.1], [-0.86, 10.01, 32.79], [1.08, 2.35, 32.44], [0.26, 5.03, 32.13], [-2.75, 5.69, 31.93], [1.92, 8.3, 31.73], [-0.11, 1.16, 31.32], [-1.52, 4.25, 31.25], [1.82, 3.84, 31.12], [0.41, 6.93, 31.05], [2.22, 5.84, 30.64], [-0.78, 8.45, 30.44], [0.04, 3.06, 30.23], [-0.78, 5.74, 29.92], [1.17, 10.17, 29.56], [0.32, 0.75, 29.25], [1.15, 7.46, 29.05], [1.99, 4.04, 28.82], [-0.05, 8.96, 28.44], [2.39, 6.04, 28.36], [-1.93, 5.65, 28.26], [0.51, 2.62, 28.18], [-1.57, 7.64, 27.83], [-0.63, 4.24, 27.57], [0.15, 10.85, 27.39], [-0.72, 1.52, 27.03], [1.35, 5.88, 26.64], [0.38, 8.49, 26.35], [1.22, 3.11, 25.97], [-1.77, 5.88, 25.93], [0.01, 4.73, 25.68], [-1.34, 7.85, 25.16], [2.05, 7.37, 25.22], [0.62, 10.4, 25.44], [-1.43, 3.43, 24.91], [3.4, 5.95, 24.74], [0.28, 6.41, 24.46], [-0.35, 9.33, 24.04]], "relaxed_positions_A": [[0.0, 4.65, 6.57], [1.92, 5.85, 7.06], [0.01, 2.96, 7.15], [0.01, 7.3, 7.65], [1.92, 5.86, 9.41], [0.0, 1.18, 10.05], [1.92, 4.19, 10.08], [-1.92, 8.56, 10.72], [0.0, 1.06, 12.48], [-1.92, 8.47, 13.14], [0.0, 5.44, 13.14], [0.0, 9.82, 13.8], [-1.92, 8.33, 15.57], [0.0, 3.63, 16.23], [-1.92, 6.66, 16.23], [1.92, 4.98, 16.89], [-0.02, 3.42, 18.67], [1.89, 4.76, 19.34], [-0.03, 1.76, 19.34], [0.02, 6.21, 19.76], [1.7, 4.84, 21.78], [-0.03, 12.05, 22.4], [1.63, 3.17, 22.52], [-2.09, 7.51, 23.3], [0.0, 10.7, 6.57], [-1.91, 5.85, 7.06], [0.01, 9.02, 7.15], [0.01, 1.24, 7.65], [-1.91, 5.86, 9.41], [0.0, 7.24, 10.05], [-1.91, 4.19, 10.08], [1.92, 8.56, 10.72], [0.0, 7.12, 12.48], [1.92, 8.47, 13.14], [0.0, 11.5, 13.14], [0.0, 3.77, 13.8], [1.92, 8.33, 15.57], [0.0, 9.68, 16.23], [1.92, 6.66, 16.23], [-1.92, 4.98, 16.89], [0.01, 9.57, 18.64], [-1.9, 4.81, 19.34], [0.02, 7.87, 19.13], [-0.03, 0.08, 19.99], [-1.72, 4.94, 21.79], [0.05, 6.6, 22.14], [-1.59, 3.22, 22.38], [2.14, 7.57, 23.04], [0.86, 7.28, 43.85], [-0.15, 10.06, 43.58], [0.5, 4.38, 43.51], [-2.15, 7.13, 43.33], [-0.35, 6.09, 42.84], [1.91, 3.21, 42.79], [1.34, 8.75, 42.62], [-3.66, 5.84, 42.53], [-1.93, 4.71, 42.18], [-0.93, 1.48, 42.1], [-0.3, 8.06, 41.67], [2.58, 4.79, 41.49], [0.95, 2.99, 41.01], [0.01, 5.72, 40.78], [-3.05, 6.3, 40.58], [1.69, 8.97, 40.36], [-0.35, 1.85, 39.99], [-1.75, 4.92, 39.9], [1.6, 4.53, 39.74], [0.18, 7.62, 39.66], [1.98, 6.53, 39.28], [-0.98, 9.16, 39.06], [-0.2, 3.75, 38.87], [-1.02, 6.42, 38.57], [-2.9, 4.81, 38.2], [0.11, 1.44, 37.89], [0.93, 8.16, 37.69], [1.77, 4.72, 37.49], [-0.26, 9.68, 37.08], [2.17, 6.71, 37.01], [-2.16, 6.31, 36.88], [0.27, 3.34, 36.81], [-1.76, 8.31, 36.4], [-0.92, 4.86, 36.19], [-0.11, 11.58, 35.99], [-0.93, 2.15, 35.68], [1.01, 6.6, 35.33], [0.19, 9.28, 35.02], [1.01, 3.89, 34.82], [-1.98, 6.5, 34.62], [-0.18, 5.41, 34.21], [-1.59, 8.5, 34.14], [1.75, 8.1, 34.01], [0.34, 11.19, 33.94], [-1.69, 4.04, 33.53], [2.99, 6.65, 33.33], [-0.03, 7.32, 33.12], [-0.85, 10.0, 32.81], [1.09, 2.34, 32.47], [0.27, 5.02, 32.15], [-2.75, 5.68, 31.95], [1.93, 8.29, 31.75], [-0.11, 1.15, 31.34], [-1.51, 4.24, 31.27], [1.83, 3.83, 31.14], [0.42, 6.92, 31.07], [2.22, 5.83, 30.66], [-0.77, 8.44, 30.46], [0.05, 3.05, 30.25], [-0.77, 5.73, 29.94], [1.17, 10.17, 29.6], [0.34, 0.74, 29.28], [1.17, 7.46, 29.08], [1.99, 4.03, 28.85], [-0.04, 8.95, 28.46], [2.39, 6.03, 28.38], [-1.92, 5.64, 28.29], [0.52, 2.61, 28.2], [-1.55, 7.62, 27.87], [-0.63, 4.22, 27.61], [0.15, 10.84, 27.42], [-0.7, 1.5, 27.05], [1.36, 5.86, 26.68], [0.39, 8.48, 26.37], [1.25, 3.1, 26.01], [-1.75, 5.87, 25.98], [0.02, 4.71, 25.71], [-1.32, 7.83, 25.19], [2.06, 7.35, 25.25], [0.63, 10.39, 25.46], [-1.42, 3.42, 24.94], [3.42, 5.95, 24.77], [0.28, 6.39, 24.5], [-0.35, 9.33, 24.07]], "largest_force_eV_per_A": 0.023}, "run_times": ["structure search with the learned potential PET-MAD and D3 (132 atoms): 239 s on 16 vCPUs (Intel Xeon).", "r²SCAN+rVV10 potentials and edges of a bulk crystal in our DFT code, 2 runs (4 to 12 atoms): 9 to 13 s each on 16 vCPUs (AMD EPYC, Intel Xeon).", "HSE06 band edges of a bulk crystal in our DFT code, 2 runs (4 to 12 atoms): 7 to 9 s each on 16 vCPUs (AMD EPYC).", "r²SCAN+rVV10 relaxation of a slab in our DFT code, 3 runs (48 to 132 atoms): 61 to 1,169 s each on 16 vCPUs (AMD EPYC, Intel Xeon).", "r²SCAN+rVV10 single point of a slab in our DFT code, 3 runs (48 to 132 atoms): 35 to 239 s each on 16 vCPUs (AMD EPYC)."]}